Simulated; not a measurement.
{"property": "binding of a point defect to a dislocation", "host": "Ta", "host_structure": "bcc", "dislocation": "1/2⟨111⟩ edge dislocation", "burgers_vector": "1/2⟨111⟩, 2.84 Å long", "line": "⟨112⟩", "glide_plane": "{110}", "defect": "Cr in place of Ta", "series": ["Substitutes for Ta, and its vacancy, at the 1/2⟨111⟩ edge dislocation in Ta, by defect", "Cr in place of Ta at the dislocations of Ta, by dislocation", "Substitutional Cr at the 1/2⟨111⟩ edge dislocation in bcc elements, by host"], "definition": "The defect's energy in the perfect crystal less that at its best place found at the core, each over the same cell without it, so that a positive value means attraction. The defect is defined by the atoms added and removed, and may take any shape.", "cell": "A periodic cell of 414 atoms, 8.0 Å long along the line, has two straight dislocations of opposite sign. Each lies 20 Å from the nearest other, and the cell was strained to cancel its mean normal stresses across the line, which leaves shear stresses of up to 0.3 GPa. One dislocation takes the defect.", "method": "Plane-wave PAW DFT in our DFT code, at 0 K, with no vibrations or spin–orbit coupling. Every run has a cutoff of 330 eV (the middle of its fade, and below the program's default for many elements), with our DFT code's larger frozen core for Ta, and Gaussian smearing of 0.25 eV. PBEsol relaxed the structures, at its own lattice. The values in r²SCAN and RPBE are single points on those, scaled to each one's own volume. Each supercell's energy follows our DFT code's search for lower electronic states, magnetic ones included. The reference is a perfect supercell of 216 atoms with the same length along the line. Forces are under 0.02 eV/Å, with the atoms over 11 Å across the line from the defect held, on a 1×1×2 k-mesh that is shifted by a quarter step. Half-shifted meshes of 2×2×8 and 3×3×8 in the two cells, run from the same moments with no new search, change PBEsol's binding by -0.01 eV, which is added to each method's value. They also decide between places within 0.08 eV.", "search": "At the core the learned potential PET-OMat made 47 relaxations, from unlike sites and from random leaps. DFT relaxed 5 structures: the lowest of those and some sites picked for their strain or bonding. The perfect crystal was searched likewise, with 1 in DFT.", "known_errors": "This kind of calculation narrowly missed its check against measurements. r²SCAN gave 9 of 13 bindings within a factor of 1.5 (median error 18%), while H in Al, N in Fe, O in Ta and Ag in Al were 36 to 70% too weak. Differences between like cases had 13 of 16 signs right, but a median error of 53%, where 50% was allowed. That covers only the hosts Al, Fe, Ni, Cu, Ag, Ta and W. In a test with embedded-atom potentials, this cell bound a vacancy 8% more strongly in W and 2% more strongly in Fe than a cell over twice as wide. In 5 DFT repeats, a line at least half as long again changed the binding by 0.015 eV (3%) on average. In 11 random cases, a search twice as wide and from another seed changed none by over 0.03 eV (3%). On nine bindings in Al, Cu, Mo and W, eight of them in smaller cells, r²SCAN in VASP differed by 0.012 eV (2%) on average, and by at most 0.035 eV (9%). On 27 in Al, Nb and Ta it differed by 0.029 eV (4%) on average, and most for Fe, whose moments differed too: by 0.12 eV (14%) in Ta, and by 0.23 eV in Nb, where our DFT code found no binding. In 58 tests of r²SCAN, PBEsol and RPBE on small cells, these settings gave forces within 0.5% of those at 600 eV with the default cores.", "binding_energy_eV": {"PBEsol": 0.62, "r²SCAN": 0.59, "RPBE": 0.56}, "agreement": "All find attraction. They span 0.06 eV, or 10% of their mean size.", "by_place": {"about": "PBEsol's binding at each unlike place that it relaxed, on the relaxations' mesh, plus the finer meshes' change of the best place's binding. So the other rows can be 0.1 eV off.", "columns": ["x from the core's middle (Å)", "y", "the clean site's volume (% over the crystal's)", "nearest atoms", "binding (eV)"], "rows": [[-0.9, -0.8, -3.2, "8 Ta at 2.42–2.91 Å", 0.62], [-1.8, -0.8, -3.3, "8 Ta at 2.43–2.97 Å", 0.61], [0.0, -3.1, -3.8, "12 Ta at 2.59–3.23 Å", 0.33], [-14.5, 0.0, -0.3, "14 Ta at 2.73–3.30 Å", 0.03, "between the dislocations"], [0.5, 1.9, 11.5, "9 Ta at 2.62–3.24 Å", -0.59]]}, "structures_in_PBEsol": {"about": "Of the main states. Atoms are given in Å from the guest, with z along the line, and at the core y normal to {110}. The crystal's nearest neighbours are 2.84 Å apart. A Löwdin charge depends on its basis, and suits only a comparison of the two places.", "clean_core": {"atoms_unlike_the_crystal's_by_common_neighbour_analysis_in_8.04_ang_of_line": {"other": 13}}, "at_the_core": {"ang_from_the_core's_middle": 1.2, "side": "the extra half-plane's (compressed)", "clean_site's_Voronoi_volume_percent_over_the_crystal's": -3.2, "nearest_atoms": "8 Ta at 2.42–2.91 Å", "ang_off_its_site": 0.16, "host_atoms_that_moved_over_0.3_bonds": 0, "Lowdin_charge_e": 0.33, "moment_added_to_the_cell_muB": 0.0, "atoms": ["Cr 0.00 0.00 0.00", "Ta -2.40 0.33 -0.03", "Ta 2.41 0.21 0.18", "Ta 0.85 -2.21 -1.25", "Ta -0.91 -2.18 1.36", "Ta 0.23 2.47 1.33", "Ta -0.83 0.12 -2.69", "Ta 0.86 0.10 2.71", "Ta -0.64 2.52 -1.31", "Ta 1.71 0.18 -2.54", "Ta -1.83 -2.18 -1.29", "Ta -1.70 0.23 2.63", "Ta 1.77 -2.25 1.42", "Ta 2.57 2.63 -1.26", "Ta -2.85 2.72 1.40"]}, "in_the_perfect_crystal": {"nearest_atoms": "14 Ta at 2.75–3.30 Å", "ang_off_its_site": 0.0, "host_atoms_that_moved_over_0.3_bonds": 0, "Lowdin_charge_e": 0.34, "moment_added_to_the_cell_muB": 0.0, "atoms": ["Cr 0.00 0.00 0.00", "Ta 0.92 -2.24 -1.30", "Ta -0.92 -2.24 1.30", "Ta -0.92 2.25 1.30", "Ta -2.75 0.00 0.01", "Ta 0.92 2.25 -1.30", "Ta 2.75 0.00 -0.01", "Ta -0.92 0.00 -2.61", "Ta 0.92 0.00 2.61", "Ta -1.90 -2.32 -1.35", "Ta 1.90 2.32 1.34", "Ta 1.90 -2.32 1.35", "Ta -1.90 2.32 -1.35", "Ta -1.89 0.00 2.70", "Ta 1.89 0.00 -2.70"]}}, "run_times": ["PBEsol relaxation of the host alone in the dipole's cell, with a search for lower electronic states, in our DFT code (414 atoms): 88 s on one H200.", "a search of a defect's sites and shapes, with the learned potential PET-OMat, 2 runs (216 to 414 atoms): 47 to 101 s each on 16 vCPUs (AMD EPYC).", "PBEsol relaxation of the defect in the dipole's cell, with a search for lower electronic states, in our DFT code, 5 runs (414 atoms): 79 to 118 s each on one H100.", "PBEsol single point of the host alone in the dipole's cell, on a finer mesh, in our DFT code (414 atoms): 34 s on one H100.", "PBEsol single point of the defect in the dipole's cell, on a finer mesh, in our DFT code, 2 runs (414 atoms): 33 to 36 s each on one H100.", "r²SCAN single point of the defect in the dipole's cell, with a search for lower electronic states, in our DFT code (414 atoms): 100 s on one H100.", "r²SCAN single point of the host alone in the dipole's cell, with a search for lower electronic states, in our DFT code (414 atoms): 118 s on one H100.", "RPBE single point of the defect in the dipole's cell, with a search for lower electronic states, in our DFT code (414 atoms): 62 s on one H100.", "RPBE single point of the host alone in the dipole's cell, with a search for lower electronic states, in our DFT code (414 atoms): 64 s on one H200.", "PBEsol relaxation of the host alone in the perfect supercell, with a search for lower electronic states, in our DFT code (216 atoms): 687 s on 16 vCPUs (AMD EPYC).", "PBEsol relaxation of the defect in the perfect supercell, with a search for lower electronic states, in our DFT code (216 atoms): 30 s on one H100.", "PBEsol single point of the host alone in the perfect supercell, on a finer mesh, in our DFT code (216 atoms): 20 s on one H200.", "PBEsol single point of the defect in the perfect supercell, on a finer mesh, in our DFT code (216 atoms): 24 s on one H100.", "r²SCAN single point of the defect in the perfect supercell, with a search for lower electronic states, in our DFT code (216 atoms): 36 s on one H100.", "r²SCAN single point of the host alone in the perfect supercell, with a search for lower electronic states, in our DFT code (216 atoms): 1,145 s on 16 vCPUs (AMD EPYC).", "RPBE single point of the defect in the perfect supercell, with a search for lower electronic states, in our DFT code (216 atoms): 23 s on one H100.", "RPBE single point of the host alone in the perfect supercell, with a search for lower electronic states, in our DFT code (216 atoms): 814 s on 16 vCPUs (AMD EPYC)."]}